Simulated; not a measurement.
{"material": "R-3 CrBr₃(0001) on P-3m1 GeSb₄Te₇(0001)", "family": "junctions of semiconductors and insulators", "design": {"substrate": "GeSb4Te7", "film": "CrBr3", "fit": 1}, "method": "Our DFT code. r²SCAN+rVV10 with PAW at 480 eV and a dipole correction, on two stoichiometric slabs that meet at one interface, in vacuum. A metal's slab is about 12 Å thick, and another's about 18 to 22 Å, or less in the densest crystals. The learned potential PET-MAD, with D3, thins the strained film, relaxes each slab's far face, and searches the placings of a few stored endings. It moves a magnetic metal, and some other magnets, only as a whole, and those thin as a usual metal does. For up to three pairs of endings, DFT then relaxes up to 6 Å on each side of the interface, with the rest of the film rigid, and the same atoms of each slab alone. The values are those of the pair with the highest work of separation less the cost of its two cuts, which is the potential's less what the bare slabs gain in DFT. Band edges are the unstrained bulk crystals' in HSE06, plus spin–orbit shifts from r²SCAN in VASP where an element is as heavy as Cu (in a magnet, only with Se, Br, Te or I). They are lined up by the atoms' potentials in each slab's middle, and followed to the interface along any field there. Where a metal's carriers enter r²SCAN's own bands, they are read just behind the relaxed atoms. The crystals were relaxed once beforehand in VASP's r²SCAN+rVV10, and PET-MAD ranked their faces.", "check_against_measurements": {"summary": "The valence offsets were compared with published measurements on 103 pairs, whatever face was measured, and the conduction offsets on 40, many of them derived from measured gaps. They were 0.91 and 0.93 eV off (root mean square). Half of the valence offsets were within 0.38 eV, but 19 missed by over 1 eV, and the worst by 3.9 eV. Sorted afterwards, those with a face that is said to be made neutral by a partly filled plane, or with a warning of a field, did no better than predicting no change, and those with a gap of over 6 eV were about 1.2 eV off. The work and the dipole are unchecked. About a fifth of the library was added after this comparison: most of its magnets, ordered alloys and semimetals, every crystal of over 24 atoms, and those with Pr, Nd or a noble gas.", "properties": {"valence offset": {"bar": "missed, with a mean error in a change of 0.92 eV, against a bar of 0.35 and 1.76 for predicting no change", "least_change_taken_as_resolved": "0.95 eV"}, "conduction offset": {"bar": "missed, with a mean error in a change of 0.70 eV, against a bar of 0.35 and 1.42 for predicting no change", "least_change_taken_as_resolved": "0.95 eV"}}}, "known_limit": "Our DFT code often warns that a k-mesh, which is shifted off Γ, lacks the crystal's symmetry. For 107 bulk crystals with that warning, the HSE06 gaps were within 0.1 eV of VASP's. Its effect on the slabs is untested.", "no_result": "The band edges of bulk GeSb₄Te₇ couldn't be calculated, so no DFT was run on the interface. The electrons did not reach self-consistency.", "run_times": ["structure search with the learned potential PET-MAD and D3 (156 atoms): 182 s on 16 vCPUs (AMD EPYC).", "r²SCAN+rVV10 potentials and edges of a bulk crystal in our DFT code, 2 runs (8 to 12 atoms): 17 to 20 s each on 16 vCPUs (AMD EPYC, Intel Xeon).", "HSE06 band edges of a bulk crystal in our DFT code, 2 runs (8 to 12 atoms): 19 to 36 s each on 16 vCPUs (AMD EPYC)."]}